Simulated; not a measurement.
{"material": "Pm-3m ScAl₃(111) on Fm-3m Li₂O(111)", "family": "metals on semiconductors and insulators", "design": {"substrate": "Li2O", "film": "ScAl3", "fit": 1}, "method": "One abrupt interface between two stoichiometric slabs in vacuum, at 0 K, with the film strained to the substrate. Indices are on the axes of each space group's standard setting. Each crystal was relaxed beforehand in r²SCAN+rVV10 in VASP. The learned potential PET-MAD ranked its faces and endings, and with D3 chose the arrangement, and but for magnetic metals and some other magnets set the film's thinning and inner displacements and each slab's far face, which DFT holds as they are. r²SCAN+rVV10 in our DFT code (PAW, 480 eV, dipole correction) relaxed up to 6 Å on each side of the interface, and the same atoms of each slab alone, for up to three pairs of endings. The values are those of the pair with the highest work of separation less the cost of its two cuts, which is the potential's less what the bare slabs gain in DFT. Band edges are those of the unstrained bulk crystals in HSE06, plus any spin–orbit shift from r²SCAN in VASP, lined up by the atoms' potentials in each slab's middle, and followed to the interface along any field there.", "check_against_measurements": {"summary": "The barriers were compared with published measurements on 249 pairs, whatever face was measured and with a pair's two barriers related by its measured gap, and were 0.45 eV off for electrons and 0.53 for holes (root mean square), with the largest misses on wide gaps. Their differences between two substrates under one metal beat predicting none, though for electrons only narrowly without the gaps of over 5 eV, but those between two metals on one substrate didn't: they were 0.44 eV off against 0.38, though 70% of those measured at 0.2 eV or more had the right sign. The works were compared with those of 62 pairs, mostly from liquid drops on ceramics or glass and then raised by 28% (the median by which the solid metals' calculated surface energies exceed their liquids' measured surface tensions), and were 0.76 J/m² too high on average, most of all on nitrides, SiC and diamond, and their differences were worse than predicting none (1.04 against 0.54 J/m²). The dipole is unchecked. Where two metals' barriers were calculated to differ by 0.65 eV or more, the measured difference was typically a third of that, so a ranking of metals is the calculation's, and may not hold in real contacts. The 25 electron barriers that were calculated at 0.6 eV or less, with 1.5 eV or more for holes, were 0.5 eV too low on average. About a fifth of the library was added after this comparison: most of its magnets, ordered alloys and semimetals, every crystal of over 24 atoms, and those with Pr, Nd or a noble gas. Eleven electron barriers with those metals, seven of them Cr's, were then 0.77 eV off, or 0.43 without Cr on BN, which was 2.2 eV too low. Three more were stopped unfinished.", "properties": {"electron barrier": {"bar": "missed, with an error in a change of substrate of 0.63 eV, against a bar of 0.40 and 1.31 for predicting no change", "least_change_taken_as_resolved": "0.65 eV"}, "hole barrier": {"bar": "missed, with an error in a change of substrate of 0.80 eV, against a bar of 0.40 and 1.71 for predicting no change", "least_change_taken_as_resolved": "0.8 eV"}}, "failed": {"a barrier's change between two metals on one substrate": "an error of 0.44 eV, against a bar of 0.40 and 0.38 for predicting no change", "work of separation": "an error in a change of 1.04 J/m², against a bar of 0.45 and 0.54 for predicting no change"}}, "known_limit": "Against measurements of liquid metals on crystals with a gap, this method's works of separation did worse than predicting no change. They are those of ideal, clean faces, and can be many times the measured ones, above all on diamond, SiC and nitrides. Our DFT code often warns that a k-mesh, which is shifted off Γ, lacks the crystal's symmetry. For 107 bulk crystals with that warning, the HSE06 gaps were within 0.1 eV of VASP's. Its effect on the slabs is untested.", "warnings": ["Nothing tests how far the two crystals would react in time, or whether this interface could be grown. Other faces, endings or oxygen contents can give very different values."], "substrate": {"formula": "Li2O", "space_group": "Fm-3m", "lattice_lengths_A": [4.565, 4.565, 4.565], "face": "(111)", "cells_in_the_ending": 1, "outer_planes_before_relaxing": "Li, O at 0.7 Å, Li at 1.3 Å, Li at 2.6 Å", "on_the_relaxed_bare_face": "each element's outermost atom lies at a depth of 0.0 Å for Li and 0.6 Å for O", "hse06_gap_eV": 6.67, "r2scan_rvv10_gap_without_spin_orbit_coupling_eV": 5.72, "spin_orbit_coupling_included": false, "bare_ionisation_energy_eV": 4.97, "bare_electron_affinity_eV": -1.69}, "film": {"formula": "ScAl3", "space_group": "Pm-3m", "lattice_lengths_A": [4.079, 4.079, 4.079], "face": "(111)", "cells_in_the_ending": 1, "outer_planes_before_relaxing": "ScAl₃, ScAl₃ at 2.4 Å", "on_the_relaxed_bare_face": "each element's outermost atom lies at a depth of 0.0 Å for Al and 0.2 Å for Sc", "note": "The lattice lengths are the unstrained crystal's, and the bare levels the strained film's.", "bare_work_function_eV": 4.42}, "fit": "1 cell of ScAl₃(111) on 3 of Li₂O(111), with [1-10] along [1-21], in 27.1 Å² and 83 atoms; the film is strained by −3.1% and −3.1% in the plane and +1.4% along its normal", "values": {"electron_barrier_eV": 2.82, "hole_barrier_eV": 3.84, "work_of_separation_J_per_m2": 0.75, "shortest_distance_across_A": 2.04, "interface_dipole_eV": 3.29}, "standard_errors": {}, "definitions": {"electron_barrier_eV": "The substrate's conduction edge less the Fermi level.", "hole_barrier_eV": "The Fermi level less the substrate's valence edge.", "work_of_separation_J_per_m2": "The energy to part the interface into two relaxed slabs, with the film still strained.", "shortest_distance_across_A": "The shortest distance between an atom of the substrate and one of the film.", "interface_dipole_eV": "How far joining raises the film's levels against the substrate's, from where a common vacuum level puts them."}, "search": ["the learned potential PET-MAD, with D3's dispersion, relaxed 32 placings, and has a work of separation of 1.04 J/m² for this one", "Li₂O ends, before relaxing and in one cell of its face, in Li, O at 0.7 Å, Li at 1.3 Å, Li at 2.6 Å", "ScAl₃ ends, before relaxing and in one cell of its face, in ScAl₃, ScAl₃ at 2.4 Å"], "other_endings": [], "bonding": "shortest distance across 2.04 Å (Sc–O, the film's atom first); contacts within 1.17 times their covalent radii and 0.7 Å of both atoms' shortest: Sc–O 3.7 per nm² at 2.04 Å, Al–Li 11.1 per nm² at 2.78–2.79 Å", "structure": {"cell_A": [[0.0, 5.591, 0.0], [-4.842, -2.795, 0.0], [0.0, 0.0, 43.2]], "symbols": "Li O Li Li O Li Li O Li Li O Li Li O Li Li O Li Li O Li Li O Li Li O Li Li O Li Li O Li Li O Li Li O Li Li O Li Li O Li Li O Li Li O Li Li O Li Li O Li Li O Li Li O Li Sc Al Al Al Sc Al Al Al Sc Al Al Al Sc Al Al Al Sc Al Al Al", "substrate_atoms": 63, "positions_from_the_learned_potential_A": [[-3.23, 1.86, 6.89], [-4.84, 2.79, 7.52], [-1.61, 0.93, 8.18], [-4.84, 2.79, 9.49], [-1.61, 0.93, 10.14], [-3.23, 1.86, 10.79], [-1.61, 0.93, 12.1], [-3.23, 1.86, 12.76], [0.0, 5.59, 13.41], [-3.23, 1.86, 14.73], [0.0, 0.0, 15.39], [-1.61, 0.93, 16.05], [0.0, 0.0, 17.37], [-1.61, 0.93, 18.03], [-3.23, 1.86, 18.68], [-1.61, 0.89, 19.97], [-3.2, 1.88, 20.66], [-0.0, -0.0, 21.31], [-3.21, 1.88, 22.65], [-3.23, 0.0, 23.2], [-1.62, 0.68, 24.09], [-4.84, -0.93, 6.89], [-1.61, 2.79, 7.52], [-3.22, 3.73, 8.18], [-1.61, 2.79, 9.49], [-3.22, 3.73, 10.14], [-4.84, -0.93, 10.79], [-3.23, 3.73, 12.1], [-0.0, 1.86, 12.76], [-1.61, 2.8, 13.41], [-0.0, 1.86, 14.73], [-1.61, 2.8, 15.39], [-3.23, 3.73, 16.05], [-1.61, 2.8, 17.37], [-3.23, -1.86, 18.03], [-0.0, 1.86, 18.68], [-3.27, -1.84, 19.97], [-0.03, 1.88, 20.66], [-1.62, 2.8, 21.04], [-0.02, 1.88, 22.66], [-0.0, 0.0, 23.2], [-3.45, -1.73, 24.09], [-1.61, 4.66, 6.89], [-3.23, -0.0, 7.52], [-4.84, 0.93, 8.18], [-3.23, -0.0, 9.49], [-4.84, 0.93, 10.14], [-1.61, 4.66, 10.79], [-0.0, 3.73, 12.1], [-1.61, 4.66, 12.76], [-3.23, -0.0, 13.41], [-1.61, 4.66, 14.73], [-3.23, -0.0, 15.39], [-0.0, 3.73, 16.05], [-3.23, -0.0, 17.37], [-0.0, 3.73, 18.03], [-1.61, 4.66, 18.68], [-4.8, 0.96, 19.97], [-1.61, 4.63, 20.66], [-3.23, -0.0, 21.31], [-1.62, 4.64, 22.66], [-1.61, 2.8, 23.95], [-4.62, 1.06, 24.09], [-0.0, 0.01, 36.19], [-2.43, -1.37, 36.31], [-2.43, 1.4, 36.31], [-4.83, 0.01, 36.31], [-1.62, 2.81, 33.8], [-4.03, 1.4, 33.87], [-4.03, -1.38, 33.87], [-1.63, 0.01, 33.87], [-3.23, 0.01, 31.47], [-0.81, 1.41, 31.47], [-0.81, 4.2, 31.47], [-3.23, 2.8, 31.47], [-0.01, 0.01, 29.2], [-2.42, 4.19, 28.99], [-2.42, 1.42, 28.98], [-0.02, 2.8, 28.99], [-1.62, 2.8, 25.96], [-4.03, 1.42, 26.75], [-4.05, -1.4, 26.76], [-1.61, -0.01, 26.76]], "relaxed_positions_A": [[-3.23, 1.86, 6.89], [-4.84, 2.79, 7.52], [-1.61, 0.93, 8.18], [-4.84, 2.79, 9.49], [-1.61, 0.93, 10.14], [-3.23, 1.86, 10.79], [-1.61, 0.93, 12.1], [-3.23, 1.86, 12.76], [0.0, 5.59, 13.41], [-3.23, 1.86, 14.73], [0.0, 0.0, 15.39], [-1.61, 0.93, 16.05], [0.0, 0.0, 17.37], [-1.61, 0.93, 18.03], [-3.23, 1.86, 18.68], [-1.61, 0.88, 20.0], [-3.2, 1.88, 20.66], [-0.0, 0.0, 21.36], [-3.17, 1.89, 22.72], [-3.23, 0.0, 23.22], [-1.61, 0.66, 24.13], [-4.84, -0.93, 6.89], [-1.61, 2.79, 7.52], [-3.22, 3.73, 8.18], [-1.61, 2.79, 9.49], [-3.22, 3.73, 10.14], [-4.84, -0.93, 10.79], [-3.23, 3.73, 12.1], [0.0, 1.86, 12.76], [-1.61, 2.8, 13.41], [0.0, 1.86, 14.73], [-1.61, 2.8, 15.39], [-3.23, 3.73, 16.05], [-1.61, 2.8, 17.37], [-3.23, -1.86, 18.03], [0.0, 1.86, 18.68], [-3.27, -1.84, 20.0], [-0.03, 1.88, 20.66], [-1.61, 2.8, 21.1], [-0.05, 1.9, 22.73], [0.0, 0.0, 23.22], [-3.47, -1.73, 24.13], [-1.61, 4.66, 6.89], [-3.23, -0.0, 7.52], [-4.84, 0.93, 8.18], [-3.23, -0.0, 9.49], [-4.84, 0.93, 10.14], [-1.61, 4.66, 10.79], [0.0, 3.73, 12.1], [-1.61, 4.66, 12.76], [-3.23, 0.0, 13.41], [-1.61, 4.66, 14.73], [-3.23, 0.0, 15.39], [0.0, 3.73, 16.05], [-3.23, 0.0, 17.37], [0.0, 3.73, 18.03], [-1.61, 4.66, 18.68], [-4.8, 0.96, 20.0], [-1.61, 4.63, 20.66], [-3.23, 0.0, 21.36], [-1.61, 4.6, 22.73], [-1.61, 2.8, 23.9], [-4.6, 1.08, 24.13], [-0.01, -0.0, 36.34], [-2.44, -1.39, 36.45], [-2.44, 1.38, 36.45], [-4.84, -0.0, 36.45], [-1.62, 2.79, 33.95], [-4.04, 1.39, 34.01], [-4.04, -1.4, 34.01], [-1.63, -0.0, 34.01], [-3.24, -0.01, 31.61], [-0.82, 1.39, 31.61], [-0.82, 4.19, 31.61], [-3.24, 2.79, 31.61], [-0.01, 0.0, 29.35], [-2.42, 4.19, 29.11], [-2.43, 1.39, 29.11], [-0.01, 2.8, 29.11], [-1.62, 2.8, 25.94], [-4.04, 1.42, 26.83], [-4.06, -1.43, 26.84], [-1.6, 0.0, 26.83]], "largest_force_eV_per_A": 0.055}, "run_times": ["structure search with the learned potential PET-MAD and D3 (83 atoms): 125 s on 16 vCPUs (AMD EPYC).", "r²SCAN+rVV10 potentials and edges of a bulk crystal in our DFT code (3 atoms): 4 s on 16 vCPUs (AMD EPYC).", "HSE06 band edges of a bulk crystal in our DFT code (3 atoms): 4 s on 16 vCPUs (AMD EPYC).", "r²SCAN+rVV10 relaxation of a slab in our DFT code (83 atoms): 899 s on 16 vCPUs (Intel Xeon).", "r²SCAN+rVV10 single point of a slab in our DFT code, 3 runs (20 to 83 atoms): 58 to 451 s each on 16 vCPUs (Intel Xeon).", "r²SCAN+rVV10 relaxation of a slab in our DFT code, 2 runs (20 to 63 atoms): 19 to 31 s each on 16 vCPUs (AMD EPYC)."]}